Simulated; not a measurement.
{"property": "local vibrational modes of a defect", "host": "wurtzite AlN", "formula": "AlN", "defect": "B on a site of Al paired with Ca on a site of Al", "symbol": "B_Al–Ca_Al", "charge": "0", "space_group_of_the_host": "P6_3mc", "series": ["Local modes of B on a site of Al paired with another defect, in wurtzite AlN", "Local modes of B_Al–Ca_Al in wurtzite AlN, by charge", "Local modes of B_Al–Ca_Al(0) across hosts"], "method": "Every value is calculated by DFT, and not measured, in the plane-wave PAW program VASP 6.6.1, and is in the meta-GGA r²SCAN unless it's under another method's name. The cell has 72 sites, on the lattice of r²SCAN in our DFT code, with one mean-value k-point, a cutoff of 500 eV and the PAW files Al, B_GW, Ca_sv_GW and N_GW_new. Each run began with a rough one in PBEsol. The form and spin that it starts from were the lowest at this charge in HSE06, in a search of many sites, shapes and spins in our DFT code, on an earlier build, in which this charge is stable for some Fermi levels. That leaves out states whose carrier spreads into the host's bands. Such a search misses a lower form in about 4% of cases. r²SCAN relaxed that start, and moved the light atom (B#1) by ±0.02 Å along three axes. The other force constants began as the perfect supercell's in r²SCAN, with guessed springs for new bonds. Those that a local mode needs were then calculated, by further moves along it, until at least 95% of it lay along calculated moves. That analysis is by our own code. To compare methods, the screened hybrid HSE06 and the GGAs PBEsol and RPBE were each set to relax the defect in that cell, and to move it there along the highest of those modes, up to three (only the highest of a degenerate set), allowing for a small change in their shape. All keep that one lattice. Each method's own would change its values. There is no dispersion term, spin–orbit coupling, temperature or zero-point expansion of the lattice.", "lab_check": "For modes of heavier atoms, r²SCAN passed a check against 45 measured lines in semiconductors, with none in an oxide. It found no mode for one. Its harmonic values of the rest were 2.0% off on average and 9% at worst, and its changes between defects in one host were 8% off, with the right sign in 269 of the 270 that were over 3%. HSE06 was about 2% off, and PBEsol and RPBE 3 to 4% too low. Over both H and heavier atoms, 45 isotope shifts were 4.6% off. Most of the measured lines were read in abstracts, reviews and tables, and no mode in a gap of the host's bands was among them.", "known_error": "In 95 defects in oxides, nitrides and other crystals with wide gaps, a cell of about twice this size changed local modes by 0.5% on average and 2.6% at most, but for one that relaxed otherwise. A 2×2×2 k-mesh changed those of about 120 defects by 0.2% on average and 3% at most. Harder PAW files at 950 eV changed 115 defects' modes by 0.5% on average and 7% at most. Moving every atom changed three defects' by at most 0.2%. A mode near a band's edge can count as local in one cell and not in another, and one can be missed if it's weakly localised, above all in a gap, or if it lies mostly on a displaced neighbour. Under 1,000 cm⁻¹ HSE06's values, which come from its forces, are now and then rough. ", "definitions": "A local mode here lies outside the perfect crystal's phonon bands (over 1% above their top, or in a gap and 2.5% clear of them), and has at least 30% of its kinetic energy on the light atoms and their neighbours. The defect's other atoms may have modes of their own, which are given apart, and only where they were calculated and lie over 2% above the bands. The point group is that of the atoms within about 3 Å of the defect, to 0.05 Å. Modes that it makes degenerate are given as one, at their mean, since the cell's shape and its k-points can split them, and can lower the point group too. Wavenumbers are harmonic unless they're called anharmonic, and are for each element's commonest isotope. Whether a mode shows in infrared absorption or Raman scattering isn't calculated. A light atom's force constants and own wavenumbers are with every other atom held, along its three principal axes, and aren't lines of a spectrum. Its quartiles are those of the wavenumbers among which its kinetic energy along that axis is shared once all atoms move. Inside the host's bands these are rough, since they rest mostly on the perfect crystal's force constants, and are no sharp lines. A small v is a vacancy.", "structure_in_r²SCAN": {"shape": "One B lies 0.64 Å from a 4-fold site of Al, with 3 N at 1.44 to 1.55 Å. One Ca lies on a 4-fold site of Al, with 4 N at 2.19 to 2.26 Å. Those two atoms are 3.17 Å apart.", "point_group": "Cs", "atoms_Å": {"B#1": "0.000 0.000 0.000", "N#2": "-0.161 -0.095 1.426", "N#3": "-0.457 1.315 -0.679", "N#4": "0.916 -1.046 -0.684", "Ca#5": "-1.990 -1.147 2.182", "N#6": "-2.344 -1.358 -0.788"}, "largest_force_left_eV/Å": 0.006}, "electrons_in_r²SCAN": {"net_spin_μB": 1, "moments_in_the_atoms'_spheres_μB": {"N#6": 0.57}, "least_gap_within_one_spin_at_the_k_point_eV": 1.05, "energies_of_other_net_spins_above_it_unrelaxed_eV": {"3 μB": 5.04}}, "top_of_the_host's_phonon_bands_in_r²SCAN": "898 cm⁻¹, from the force constants of a perfect cell of 160 sites. Those lack the long-range field of the longest longitudinal optical waves, which may lie higher, or in a gap. Without that field a gap among the optical bands can also close, and a mode in it then isn't listed.", "local_modes": [{"r²SCAN_wavenumber_cm⁻¹": 1146, "degeneracy": 1, "lies": "28% above the host's phonon bands", "motion": "It mainly stretches N#2–B#1.", "shares_of_its_kinetic_energy": {"B#1": 0.59, "N#2": 0.37}, "moves_for_a_longest_of_1": {"B#1": "0.13 0.08 -0.99", "N#2": "-0.07 -0.04 0.69", "N#3": "-0.01 0.01 0.10", "N#4": "0.00 -0.01 0.09"}, "changes_of_bonds_with_those_moves": {"B#1–N#2": 1.7, "B#1–N#3": -0.5, "B#1–N#4": -0.49}, "direction_of_B#1's_move": "8° from the c axis", "isotopes_in_r²SCAN": [{"change": "¹⁰B in place of ¹¹B at B#1", "wavenumber_cm⁻¹": 1179, "shift_cm⁻¹": 33.7}, {"change": "¹⁵N in place of ¹⁴N at N#2", "wavenumber_cm⁻¹": 1132, "shift_cm⁻¹": -13.7}], "by_method_cm⁻¹": {"r²SCAN": 1146, "HSE06": 1173, "PBEsol": 1125, "RPBE": 1134}, "methods'_range_as_%_of_their_mean": 4.1}, {"r²SCAN_wavenumber_cm⁻¹": 930, "degeneracy": 1, "lies": "3% above the host's phonon bands, but so near them that the longest longitudinal optical waves, which the cell lacks, may reach it", "shares_of_its_kinetic_energy": {"B#1": 0.49, "N#3": 0.09, "N#4": 0.09, "N#2": 0.06}, "moves_for_a_longest_of_1": {"B#1": "0.50 -0.87 0.00", "N#2": "-0.15 0.27 0.01", "N#3": "-0.19 0.31 -0.10", "N#4": "-0.18 0.31 0.09", "N#6": "-0.02 0.05 0.00"}, "changes_of_bonds_with_those_moves": {"B#1–N#3": 1.25, "B#1–N#4": -1.24}, "direction_of_B#1's_move": "90° from the c axis", "isotopes_in_r²SCAN": [{"change": "¹⁰B in place of ¹¹B at B#1", "wavenumber_cm⁻¹": 953, "shift_cm⁻¹": 23.6}], "by_method_cm⁻¹": {"r²SCAN": 930, "HSE06": 960, "PBEsol": 940, "RPBE": 939}, "methods'_range_as_%_of_their_mean": 3.3}], "light_atoms_in_r²SCAN": [{"atom": "B#1", "neighbours_Å": {"N#2": 1.438, "N#3": 1.548, "N#4": 1.549}, "principal_axes": [{"axis": "-0.14 -0.09 0.99", "force_constant_eV/Å²": 36.5, "own_wavenumber_cm⁻¹": 949, "quartiles_cm⁻¹": [550, 1150, 1150]}, {"axis": "-0.50 0.87 0.01", "force_constant_eV/Å²": 24.6, "own_wavenumber_cm⁻¹": 779, "quartiles_cm⁻¹": [530, 850, 930]}, {"axis": "0.86 0.49 0.16", "force_constant_eV/Å²": 17.0, "own_wavenumber_cm⁻¹": 647, "quartiles_cm⁻¹": [540, 680, 750]}]}], "bonds_by_method_Å": {"B#1–N#2": {"r²SCAN": 1.438, "HSE06": 1.436, "PBEsol": 1.446, "RPBE": 1.445}}, "host_crystal": {"primitive_cell_Å": ["3.1071 0.0000 0.0000", "-1.5536 2.6908 0.0000", "0.0000 0.0000 4.9789"], "supercell_matrices": {"72 sites": [[-3, -1, -1], [3, 1, -1], [0, -3, 1]]}}, "run_times": ["r²SCAN relaxation, force constants and local modes, in VASP, in the small cell (72 atoms): 5,508 s on 16 vCPUs (AMD EPYC).", "HSE06 relaxation and displacements, in VASP, in the small cell (72 atoms): 853 s on 32 vCPUs (AMD EPYC).", "PBEsol relaxation and displacements, in VASP, in the small cell (72 atoms): 605 s on 16 vCPUs (AMD EPYC).", "RPBE relaxation and displacements, in VASP, in the small cell (72 atoms): 558 s on 16 vCPUs (AMD EPYC).", "r²SCAN single point at another spin, in VASP, in the small cell (72 atoms): 232 s on 16 vCPUs (Intel Xeon)."]}